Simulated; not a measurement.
{"formula": "CmOI", "space_group": "P4/nmm", "property": "effective masses", "method": {"name": "r²SCAN+rVV10 without spin–orbit coupling or phonons, as the bare bands' conductivity masses, averaged over each edge's carriers at 300 K", "program": "The DFT code and BoltzTraP2 26.3.1", "known_error": "We have no test on magnets or on f bands, whose masses depend strongly on the functional."}, "notes": ["A carrier's mass is the harmonic mean over directions.", "The distance to the next band is the least at one k-point, among the states within 0.1 eV of the edge.", "The moments are held in their order, which a real crystal may have lost at 300 K. Another order, even of nearly the same energy, can halve or double a heavy mass.", "Values are capped at 50 mₑ. A heavier mass is only rough, and the interpolation's noise can make it far too light.", "In reality an actinide's 5f bands are much changed by spin–orbit coupling and by correlation, which are left out, so the figures for any edge that is made of them are only a rough guide.", "Coordinates of k are in the reciprocal axes of the conventional cell.", "The remaining notes are on the crystal's structure and ground state.", "Nearly all the compounds of Cm from which the hull is built are copies of like elements' compounds, so a missing competing phase is likelier than usual.", "The gap in r²SCAN+rVV10 is typically 20 to 30% too narrow, by our tests.", "With spin–orbit coupling a gap in r²SCAN+rVV10 is usually too narrow, so it needn't be nearer the real one than the gap without.", "r²SCAN+rVV10 can choose the wrong magnetic order, or give one to a crystal that really has none."], "caution": "Some of these results are doubtful; see the notes after them.", "values": {"electron_mass_mₑ": 1.7, "electron_masses_by_direction_mₑ": {"in the ab plane": 1.1, "along c": "over 50"}, "electron_density_of_states_mass_mₑ": 2.5, "effective_density_of_conduction_states_at_300_K_per_cm3": 1e+20, "conduction_bottom_at": "Γ", "distance_to_the_next_conduction_band_of_its_spin_eV": 0.22, "hole_mass_mₑ": 1.1, "hole_masses_by_direction_mₑ": {"in the ab plane": 0.79, "along c": 9.1}, "hole_density_of_states_mass_mₑ": 6.4, "effective_density_of_valence_states_at_300_K_per_cm3": 4.1e+20, "valence_top_at": "R", "distance_to_the_next_valence_band_of_its_spin_eV": 0.0}, "structure": {"origin_choice": 2, "cell": {"a": 4.008, "c": 9.194}, "sites": [["Cm", "2c", 0.25, 0.25, 0.1271], ["O", "2a", 0.75, 0.25, 0], ["I", "2c", 0.25, 0.25, 0.6713]], "relaxed_in": "r²SCAN+rVV10", "starting_structure": "a guess, made by putting other elements into another crystal's structure, with its cell estimated from like compounds, by learned potentials and a fit to DFT's volumes"}, "ground_state": {"method": "r²SCAN+rVV10", "program": "dft", "energy_above_hull_meV_per_atom": 0, "magnetic_order": "antiferromagnetic"}, "notes_on_the_results": {"notes": ["Electrons, whose edge lies at Γ: 1.15 mₑ in the ab plane and 130 along c, with a harmonic mean of 1.72. Their density-of-states mass, with all bands and valleys, is 2.55 mₑ. At the edge's own wavevector, the next band of its spin lies 0.31 eV higher. Among the states within 0.1 eV of the edge, that vertical distance falls to about 0.22 eV.", "HSE06 puts the valence top near k = (0.33, 0, 0), so the holes' masses may differ from these."]}, "run_times": {"this_property": ["r²SCAN+rVV10 single point with band energies (6 atoms, 256 k-points, bands at 50 k-points, spin-polarised): 94 s on 4 vCPUs (Intel Xeon).", "r²SCAN+rVV10 single point with band energies, 5 runs (6 atoms, 256 k-points, spin-polarised): from 42 s (bands at 208 k-points) to 72 s (bands at 320 k-points) on 16 vCPUs (Intel Xeon), summing to 4.7 min.", "BoltzTraP2, band interpolation and Boltzmann transport (6 atoms, 18 bands, 718 irreducible k-points): 34 s on 4 vCPUs (AMD EPYC).", "Together these used 84 vCPU-minutes."]}}